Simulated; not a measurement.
{"material": "Im-3m Fe(100) on P6₃/m Si₃N₄(10-10)", "family": "metals on semiconductors and insulators", "design": {"substrate": "Si3N4", "film": "Fe", "fit": 1}, "method": "One abrupt interface between two stoichiometric slabs in vacuum, at 0 K, with the film strained to the substrate. Indices are on the axes of each space group's standard setting. Each crystal was relaxed beforehand in r²SCAN+rVV10 in VASP. The learned potential PET-MAD ranked its faces and endings, and with D3 chose the arrangement, and but for magnetic metals and some other magnets set the film's thinning and inner displacements and each slab's far face, which DFT holds as they are. r²SCAN+rVV10 in our DFT code (PAW, 480 eV, dipole correction) relaxed up to 6 Å on each side of the interface, and the same atoms of each slab alone, for up to three pairs of endings. The values are those of the pair with the highest work of separation less the cost of its two cuts, which is the potential's less what the bare slabs gain in DFT. Band edges are those of the unstrained bulk crystals in HSE06, plus any spin–orbit shift from r²SCAN in VASP, lined up by the atoms' potentials in each slab's middle, and followed to the interface along any field there.", "check_against_measurements": {"summary": "The barriers were compared with published measurements on 249 pairs, whatever face was measured and with a pair's two barriers related by its measured gap, and were 0.45 eV off for electrons and 0.53 for holes (root mean square), with the largest misses on wide gaps. Their differences between two substrates under one metal beat predicting none, though for electrons only narrowly without the gaps of over 5 eV, but those between two metals on one substrate didn't: they were 0.44 eV off against 0.38, though 70% of those measured at 0.2 eV or more had the right sign. The works were compared with those of 62 pairs, mostly from liquid drops on ceramics or glass and then raised by 28% (the median by which the solid metals' calculated surface energies exceed their liquids' measured surface tensions), and were 0.76 J/m² too high on average, most of all on nitrides, SiC and diamond, and their differences were worse than predicting none (1.04 against 0.54 J/m²). The dipole is unchecked. Where two metals' barriers were calculated to differ by 0.65 eV or more, the measured difference was typically a third of that, so a ranking of metals is the calculation's, and may not hold in real contacts. The 25 electron barriers that were calculated at 0.6 eV or less, with 1.5 eV or more for holes, were 0.5 eV too low on average. About a fifth of the library was added after this comparison: most of its magnets, ordered alloys and semimetals, every crystal of over 24 atoms, and those with Pr, Nd or a noble gas. Eleven electron barriers with those metals, seven of them Cr's, were then 0.77 eV off, or 0.43 without Cr on BN, which was 2.2 eV too low. Three more were stopped unfinished.", "properties": {"electron barrier": {"bar": "missed, with an error in a change of substrate of 0.63 eV, against a bar of 0.40 and 1.31 for predicting no change", "least_change_taken_as_resolved": "0.65 eV"}, "hole barrier": {"bar": "missed, with an error in a change of substrate of 0.80 eV, against a bar of 0.40 and 1.71 for predicting no change", "least_change_taken_as_resolved": "0.8 eV"}}, "failed": {"a barrier's change between two metals on one substrate": "an error of 0.44 eV, against a bar of 0.40 and 0.38 for predicting no change", "work of separation": "an error in a change of 1.04 J/m², against a bar of 0.45 and 0.54 for predicting no change"}}, "known_limit": "Against measurements of liquid metals on crystals with a gap, this method's works of separation did worse than predicting no change. They are those of ideal, clean faces, and can be many times the measured ones, above all on diamond, SiC and nitrides.", "warnings": ["Nothing tests how far the two crystals would react in time, or whether this interface could be grown. Other faces, endings or oxygen contents can give very different values."], "caution": "Some of these results are doubtful; see the notes after them.", "substrate": {"formula": "Si3N4", "space_group": "P6_3/m", "lattice_lengths_A": [7.597, 7.597, 2.903], "face": "(10-10)", "cells_in_the_ending": 1, "outer_planes_before_relaxing": "Si, N₃ at 0.6 Å, Si at 1.1 Å, Si at 1.5 Å", "on_the_relaxed_bare_face": "each element's outermost atom lies at a depth of 0.0 Å for N and 0.5 Å for Si", "hse06_gap_eV": 5.79, "r2scan_rvv10_gap_without_spin_orbit_coupling_eV": 4.97, "spin_orbit_coupling_included": false, "bare_ionisation_energy_eV": 8.13, "bare_electron_affinity_eV": 2.34}, "film": {"formula": "Fe", "space_group": "Im-3m", "lattice_lengths_A": [2.855, 2.855, 2.855], "face": "(100)", "cells_in_the_ending": 1, "outer_planes_before_relaxing": "Fe, Fe at 1.4 Å, Fe at 2.9 Å", "note": "The lattice lengths are the unstrained crystal's, and the bare levels the strained film's.", "bare_work_function_eV": 3.8}, "fit": "8 cells of Fe(100) on 3 of Si₃N₄(10-10), with [001] along [0001], in 66.2 Å² and 198 atoms; the film is strained by +1.7% and −0.2% in the plane and −0.8% along its normal", "values": {"electron_barrier_eV": 3.65, "hole_barrier_eV": 2.14, "work_of_separation_J_per_m2": 2.81, "shortest_distance_across_A": 1.91, "interface_dipole_eV": -2.18}, "standard_errors": {}, "definitions": {"electron_barrier_eV": "The substrate's conduction edge less the Fermi level.", "hole_barrier_eV": "The Fermi level less the substrate's valence edge.", "work_of_separation_J_per_m2": "The energy to part the interface into two relaxed slabs, with the film still strained.", "shortest_distance_across_A": "The shortest distance between an atom of the substrate and one of the film.", "interface_dipole_eV": "How far joining raises the film's levels against the substrate's, from where a common vacuum level puts them."}, "search": ["the learned potential PET-MAD, with D3's dispersion, relaxed 32 placings, and has a work of separation of 4.15 J/m² for this one", "Si₃N₄ ends, before relaxing and in one cell of its face, in Si, N₃ at 0.6 Å, Si at 1.1 Å, Si at 1.5 Å", "the potential has no spin, and was given Cr in place of Fe", "in the search, ferromagnetic Fe kept its bulk's structure throughout"], "other_endings": [], "bonding": "shortest distance across 1.91 Å (Fe–N, the film's atom first); contacts within 1.17 times their covalent radii and 0.7 Å of both atoms' shortest: Fe–N 7.6 per nm² at 1.91–2.26 Å, Fe–Si 15.1 per nm² at 2.38–2.75 Å", "structure": {"cell_A": [[2.903, 0.0, 0.0], [0.0, 22.791, 0.0], [0.0, 0.0, 44.8]], "symbols": "Si N N N Si Si N N Si Si N N N Si Si N N N Si Si N N Si Si N N N Si Si N N N Si Si N N Si Si N N N Si Si N N N Si Si N N Si Si N N N Si Si N N N Si Si N N Si Si N N N Si Si N N N Si Si N N Si Si N N N Si Si N N N Si Si N N Si Si N N N Si Si N N N Si Si N N Si Si N N N Si Si N N N Si Si N N Si Si N N N Si Fe Fe Fe Fe Fe Fe Fe Fe Fe Fe Fe Fe Fe Fe Fe Fe Fe Fe Fe Fe Fe Fe Fe Fe Fe Fe Fe Fe Fe Fe Fe Fe Fe Fe Fe Fe Fe Fe Fe Fe Fe Fe Fe Fe Fe Fe Fe Fe Fe Fe Fe Fe Fe Fe Fe Fe Fe Fe Fe Fe Fe Fe Fe Fe Fe Fe Fe Fe Fe Fe Fe Fe", "substrate_atoms": 126, "positions_from_the_learned_potential_A": [[0.72, 7.37, 7.15], [2.18, 3.79, 6.97], [2.18, 6.57, 7.08], [0.73, 1.39, 7.27], [2.18, 2.33, 7.67], [2.18, 5.01, 8.04], [0.73, 5.27, 8.99], [2.18, 2.35, 9.43], [0.73, 2.41, 10.37], [0.72, 5.4, 10.73], [2.18, 6.23, 11.17], [0.73, 1.01, 11.39], [0.73, 3.8, 11.4], [2.18, 0.22, 11.88], [0.73, 3.58, 13.12], [2.18, 7.6, 13.6], [2.18, 2.78, 13.62], [0.73, 5.17, 13.82], [2.18, 6.0, 14.27], [2.18, 1.38, 14.64], [0.73, 1.41, 15.59], [2.18, 6.19, 15.99], [0.73, 6.22, 16.94], [0.73, 1.59, 17.31], [2.18, 2.43, 17.76], [0.73, 4.82, 17.96], [0.73, 0.0, 17.98], [2.18, 4.01, 18.46], [0.73, 7.38, 19.7], [2.18, 3.79, 20.19], [2.18, 6.58, 20.22], [0.73, 1.36, 20.43], [2.18, 2.19, 20.87], [2.18, 5.16, 21.21], [0.73, 5.17, 22.18], [2.18, 2.37, 22.62], [0.73, 2.45, 23.57], [0.73, 5.17, 23.89], [2.18, 5.98, 24.43], [0.72, 1.08, 24.66], [0.73, 3.7, 24.71], [2.18, 0.11, 24.78], [0.72, 14.96, 7.15], [2.18, 11.39, 6.97], [2.18, 14.16, 7.08], [0.73, 8.99, 7.27], [2.18, 9.93, 7.67], [2.18, 12.61, 8.04], [0.73, 12.87, 8.99], [2.18, 9.95, 9.43], [0.73, 10.01, 10.37], [0.72, 13.0, 10.73], [2.18, 13.83, 11.17], [0.73, 8.61, 11.39], [0.73, 11.4, 11.4], [2.18, 7.81, 11.88], [0.73, 11.18, 13.12], [2.18, 15.19, 13.6], [2.18, 10.37, 13.62], [0.73, 12.77, 13.82], [2.18, 13.6, 14.27], [2.18, 8.97, 14.64], [0.73, 9.0, 15.59], [2.18, 13.79, 15.99], [0.73, 13.82, 16.94], [0.73, 9.19, 17.31], [2.18, 10.03, 17.76], [0.73, 12.42, 17.96], [0.73, 7.6, 17.98], [2.18, 11.61, 18.46], [0.73, 14.98, 19.7], [2.18, 11.43, 20.21], [2.18, 14.17, 20.2], [0.73, 8.97, 20.42], [2.18, 9.83, 20.85], [2.18, 12.81, 21.27], [0.73, 12.9, 22.26], [2.18, 10.06, 22.57], [0.73, 10.04, 23.52], [0.73, 12.96, 24.0], [2.18, 13.87, 24.57], [0.73, 8.47, 24.3], [0.73, 11.36, 24.62], [2.18, 7.64, 24.89], [0.72, 22.56, 7.15], [2.18, 18.99, 6.97], [2.18, 21.76, 7.08], [0.73, 16.58, 7.27], [2.18, 17.53, 7.67], [2.18, 20.2, 8.04], [0.73, 20.47, 8.99], [2.18, 17.54, 9.43], [0.73, 17.6, 10.37], [0.72, 20.59, 10.73], [2.18, 21.43, 11.17], [0.73, 16.21, 11.39], [0.73, 19.0, 11.4], [2.18, 15.41, 11.88], [0.73, 18.78, 13.12], [2.18, 22.79, 13.6], [2.18, 17.97, 13.62], [0.73, 20.36, 13.82], [2.18, 21.2, 14.27], [2.18, 16.57, 14.64], [0.73, 16.6, 15.59], [2.18, 21.39, 15.99], [0.73, 21.41, 16.94], [0.73, 16.79, 17.31], [2.18, 17.62, 17.76], [0.73, 20.01, 17.96], [0.73, 15.19, 17.98], [2.18, 19.21, 18.46], [0.73, 22.58, 19.7], [2.18, 18.94, 20.12], [2.18, 21.77, 20.18], [0.73, 16.53, 20.49], [2.18, 17.4, 20.88], [2.18, 20.32, 21.1], [0.73, 20.25, 21.99], [2.18, 17.78, 22.58], [0.73, 17.91, 23.52], [0.72, 20.7, 23.63], [2.18, 21.63, 23.69], [0.72, 16.42, 24.43], [0.72, 19.28, 24.61], [2.18, 15.61, 25.05], [0.72, 5.52, 37.83], [2.17, 4.09, 36.42], [0.72, 5.52, 35.0], [2.17, 4.09, 33.59], [0.72, 5.52, 32.17], [2.17, 4.09, 30.75], [0.72, 5.52, 29.34], [2.17, 4.09, 27.92], [0.72, 5.52, 26.51], [0.72, 2.67, 37.83], [2.17, 1.24, 36.42], [0.72, 2.67, 35.0], [2.17, 1.24, 33.59], [0.72, 2.67, 32.17], [2.17, 1.24, 30.75], [0.72, 2.67, 29.34], [2.17, 1.24, 27.92], [0.72, 2.67, 26.51], [0.72, 22.61, 37.83], [2.17, 21.19, 36.42], [0.72, 22.61, 35.0], [2.17, 21.19, 33.59], [0.72, 22.61, 32.17], [2.17, 21.19, 30.75], [0.72, 22.61, 29.34], [2.17, 21.19, 27.92], [0.72, 22.61, 26.51], [0.72, 19.76, 37.83], [2.17, 18.34, 36.42], [0.72, 19.76, 35.0], [2.17, 18.34, 33.59], [0.72, 19.76, 32.17], [2.17, 18.34, 30.75], [0.72, 19.76, 29.34], [2.17, 18.34, 27.92], [0.72, 19.76, 26.51], [0.72, 16.91, 37.83], [2.17, 15.49, 36.42], [0.72, 16.91, 35.0], [2.17, 15.49, 33.59], [0.72, 16.91, 32.17], [2.17, 15.49, 30.75], [0.72, 16.91, 29.34], [2.17, 15.49, 27.92], [0.72, 16.91, 26.51], [0.72, 14.06, 37.83], [2.17, 12.64, 36.42], [0.72, 14.06, 35.0], [2.17, 12.64, 33.59], [0.72, 14.06, 32.17], [2.17, 12.64, 30.75], [0.72, 14.06, 29.34], [2.17, 12.64, 27.92], [0.72, 14.06, 26.51], [0.72, 11.22, 37.83], [2.17, 9.79, 36.42], [0.72, 11.22, 35.0], [2.17, 9.79, 33.59], [0.72, 11.22, 32.17], [2.17, 9.79, 30.75], [0.72, 11.22, 29.34], [2.17, 9.79, 27.92], [0.72, 11.22, 26.51], [0.72, 8.37, 37.83], [2.17, 6.94, 36.42], [0.72, 8.37, 35.0], [2.17, 6.94, 33.59], [0.72, 8.37, 32.17], [2.17, 6.94, 30.75], [0.72, 8.37, 29.34], [2.17, 6.94, 27.92], [0.72, 8.37, 26.51]], "relaxed_positions_A": [[0.72, 7.37, 7.15], [2.18, 3.79, 6.97], [2.18, 6.57, 7.08], [0.73, 1.39, 7.27], [2.18, 2.33, 7.67], [2.18, 5.01, 8.04], [0.73, 5.27, 8.99], [2.18, 2.35, 9.43], [0.73, 2.41, 10.37], [0.72, 5.4, 10.73], [2.18, 6.23, 11.17], [0.73, 1.01, 11.39], [0.73, 3.8, 11.4], [2.18, 0.22, 11.88], [0.73, 3.58, 13.12], [2.18, 7.6, 13.6], [2.18, 2.78, 13.62], [0.73, 5.17, 13.82], [2.18, 6.0, 14.27], [2.18, 1.38, 14.64], [0.73, 1.41, 15.59], [2.18, 6.19, 15.99], [0.73, 6.22, 16.94], [0.73, 1.59, 17.31], [2.18, 2.43, 17.76], [0.73, 4.82, 17.96], [0.73, 0.0, 17.98], [2.18, 4.01, 18.46], [0.73, 7.38, 19.7], [2.18, 3.8, 20.19], [2.18, 6.57, 20.2], [0.73, 1.37, 20.39], [2.18, 2.2, 20.85], [2.18, 5.18, 21.23], [0.73, 5.23, 22.19], [2.18, 2.35, 22.58], [0.73, 2.43, 23.54], [0.73, 5.27, 23.92], [2.18, 6.11, 24.48], [0.73, 1.06, 24.63], [0.73, 3.74, 24.61], [2.18, 0.16, 25.05], [0.72, 14.96, 7.15], [2.18, 11.39, 6.97], [2.18, 14.16, 7.08], [0.73, 8.99, 7.27], [2.18, 9.93, 7.67], [2.18, 12.61, 8.04], [0.73, 12.87, 8.99], [2.18, 9.95, 9.43], [0.73, 10.01, 10.37], [0.72, 13.0, 10.73], [2.18, 13.83, 11.17], [0.73, 8.61, 11.39], [0.73, 11.4, 11.4], [2.18, 7.81, 11.88], [0.73, 11.18, 13.12], [2.18, 15.19, 13.6], [2.18, 10.37, 13.62], [0.73, 12.77, 13.82], [2.18, 13.6, 14.27], [2.18, 8.97, 14.64], [0.73, 9.0, 15.59], [2.18, 13.79, 15.99], [0.73, 13.82, 16.94], [0.73, 9.19, 17.31], [2.18, 10.03, 17.76], [0.73, 12.42, 17.96], [0.73, 7.6, 17.98], [2.18, 11.61, 18.46], [0.73, 14.98, 19.7], [2.18, 11.4, 20.18], [2.18, 14.17, 20.18], [0.73, 8.97, 20.4], [2.18, 9.8, 20.86], [2.18, 12.79, 21.22], [0.73, 12.84, 22.17], [2.18, 9.98, 22.58], [0.73, 10.05, 23.54], [0.73, 12.97, 23.9], [2.18, 13.87, 24.37], [0.73, 8.56, 24.49], [0.73, 11.41, 24.56], [2.18, 7.75, 25.09], [0.72, 22.56, 7.15], [2.18, 18.99, 6.97], [2.18, 21.76, 7.08], [0.73, 16.58, 7.27], [2.18, 17.53, 7.67], [2.18, 20.2, 8.04], [0.73, 20.47, 8.99], [2.18, 17.54, 9.43], [0.73, 17.6, 10.37], [0.72, 20.59, 10.73], [2.18, 21.43, 11.17], [0.73, 16.21, 11.39], [0.73, 19.0, 11.4], [2.18, 15.41, 11.88], [0.73, 18.78, 13.12], [2.18, 22.79, 13.6], [2.18, 17.97, 13.62], [0.73, 20.36, 13.82], [2.18, 21.2, 14.27], [2.18, 16.57, 14.64], [0.73, 16.6, 15.59], [2.18, 21.39, 15.99], [0.73, 21.41, 16.94], [0.73, 16.79, 17.31], [2.18, 17.62, 17.76], [0.73, 20.01, 17.96], [0.73, 15.19, 17.98], [2.18, 19.21, 18.46], [0.73, 22.58, 19.7], [2.18, 18.95, 20.16], [2.18, 21.77, 20.17], [0.73, 16.54, 20.45], [2.18, 17.39, 20.9], [2.18, 20.35, 21.16], [0.73, 20.36, 22.08], [2.18, 17.61, 22.64], [0.73, 17.75, 23.6], [0.73, 20.63, 23.77], [2.18, 21.53, 24.09], [0.73, 16.33, 24.69], [0.73, 19.13, 24.6], [2.18, 15.43, 25.22], [0.72, 5.55, 37.96], [2.18, 4.13, 36.54], [0.72, 5.55, 35.12], [2.18, 4.13, 33.71], [0.72, 5.55, 32.29], [2.18, 4.16, 30.87], [0.72, 5.6, 29.4], [2.18, 4.16, 28.0], [0.72, 5.6, 26.65], [0.72, 2.7, 37.96], [2.18, 1.28, 36.54], [0.72, 2.7, 35.12], [2.18, 1.28, 33.71], [0.72, 2.7, 32.29], [2.18, 1.31, 30.87], [0.72, 2.77, 29.45], [2.18, 1.43, 28.04], [0.73, 2.88, 26.41], [0.72, 22.65, 37.96], [2.18, 21.22, 36.54], [0.72, 22.65, 35.12], [2.18, 21.22, 33.71], [0.72, 22.65, 32.29], [2.18, 21.21, 30.88], [0.72, 22.65, 29.47], [2.18, 21.1, 28.04], [0.73, 22.66, 26.98], [0.72, 19.8, 37.96], [2.18, 18.37, 36.54], [0.72, 19.8, 35.12], [2.18, 18.37, 33.71], [0.72, 19.8, 32.29], [2.18, 18.34, 30.89], [0.72, 19.76, 29.49], [2.18, 18.36, 28.09], [0.73, 19.6, 26.49], [0.72, 16.95, 37.96], [2.18, 15.52, 36.54], [0.72, 16.95, 35.12], [2.18, 15.52, 33.71], [0.72, 16.95, 32.29], [2.18, 15.52, 30.87], [0.72, 16.88, 29.42], [2.18, 15.44, 27.89], [0.73, 17.03, 26.7], [0.72, 14.1, 37.96], [2.18, 12.67, 36.54], [0.72, 14.1, 35.12], [2.18, 12.67, 33.71], [0.72, 14.1, 32.29], [2.18, 12.69, 30.9], [0.72, 14.1, 29.46], [2.18, 12.59, 28.11], [0.72, 13.85, 26.74], [0.72, 11.25, 37.96], [2.18, 9.83, 36.54], [0.72, 11.25, 35.12], [2.18, 9.83, 33.71], [0.72, 11.25, 32.29], [2.18, 9.81, 30.91], [0.72, 11.25, 29.54], [2.18, 9.91, 28.12], [0.72, 11.26, 26.46], [0.72, 8.4, 37.96], [2.18, 6.98, 36.54], [0.72, 8.4, 35.12], [2.18, 6.98, 33.71], [0.72, 8.4, 32.29], [2.18, 6.97, 30.87], [0.72, 8.4, 29.47], [2.18, 7.06, 27.97], [0.73, 8.67, 26.75]], "largest_force_eV_per_A": 0.058}, "notes_on_the_results": {"warnings": ["The slab of Si₃N₄ carries a field, by which its levels are put 0.18 eV higher at the interface than in its middle. The values are less sure for that.", "Alone, the slab of Si₃N₄ has states deep in its gap, as a face that isn't fully reconstructed does. Its bare levels, the dipole and the work may therefore be far from a real surface's, and so may the line-up where the crystals hardly bond."]}, "run_times": ["structure search with the learned potential PET-MAD and D3 (198 atoms): 496 s on 16 vCPUs (AMD EPYC).", "r²SCAN+rVV10 potentials and edges of a bulk crystal in our DFT code (14 atoms): 7 s on 16 vCPUs (AMD EPYC).", "HSE06 band edges of a bulk crystal in our DFT code (14 atoms): 12 s on 16 vCPUs (AMD EPYC).", "r²SCAN+rVV10 relaxation of a slab in our DFT code (198 atoms): 3,470 s on 60 vCPUs (AMD EPYC).", "r²SCAN+rVV10 single point of a slab in our DFT code (198 atoms): 880 s on 60 vCPUs (Intel Xeon).", "r²SCAN+rVV10 relaxation of a slab in our DFT code, 2 runs (72 to 126 atoms): 247 to 645 s each on 16 vCPUs (AMD EPYC).", "r²SCAN+rVV10 single point of a slab in our DFT code, 2 runs (72 to 126 atoms): 130 to 165 s each on 16 vCPUs (AMD EPYC, Intel Xeon).", "r²SCAN+rVV10 relaxation of a slab in our DFT code, with no result as it stopped with an error, 2 runs: 2,401 to 2,467 s each on 16 vCPUs (AMD EPYC)."]}